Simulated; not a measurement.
{"property": "nucleation of a metal on a surface: a small cluster, flat against heaped", "metal": "Mg", "atoms": 2, "substrate": "Ti(0001)", "series": ["Mg clusters on Ti(0001), by the number of atoms", "Clusters of 2 atoms on Ti(0001), by the metal", "Clusters of 2 Mg atoms, by the substrate"], "slab": "The slab was cut from the bulk crystal, and its lowest 32 atoms are held. Its cell has 64 atoms.", "method": "Plane-wave PAW DFT, with a dipole correction, a 3×3 k-mesh and 0.15 eV of Gaussian smearing, from which the energies are extrapolated to none. PBEsol (cutoff 420 eV) chose the structures. r²SCAN+rVV10 (450 eV) and RPBE (420 eV) relaxed those again wherever they give a value, with no wider search. Each of these has its own lattice constant, with r²SCAN+rVV10's c/a. In the DFT code each final energy had a search for lower electronic states with collinear spins, which doesn't try every magnetic order. There is no spin–orbit, zero-point or thermal term, and no vibrations were calculated. The free atom is in each method's lowest state, which needn't be the real atom's.", "search": "The learned potentials PET-MAD-S v1.6.0 and PET-OMat-S v1.0.0 (with D3) relaxed 200 random, grown and altered starts, and any that split or came within 4.3 Å of its periodic image was dropped. PBEsol at 420 eV on a 2×2 k-mesh shifted off Γ began to relax 9 of their low structures, and went on with 7, of which 5 had the full settings. A potential also chose some of the relaxations' steps, but every structure here ends on DFT's own forces (at most 0.06 eV/Å, or 0.08 in the other relaxed methods). The lone adatom was relaxed from a structure that another search had found.", "definitions": "A cluster is heaped if an atom sits on top of others, or stands over 1.2 Å above one and clearly further from the slab, so an upright one counts. Any other is called flat, and can be tilted, puckered or even three-dimensional. Either may be a saddle. One under which a bond of the slab has parted counts apart, as reacted. Reactions, alloying and defects weren't searched for. But for their difference, the energies are of the lower of flat and heaped, and a positive binding is a gain.", "known_errors": "This method missed our own marks against measurements. In r²SCAN+rVV10, dimers' binding on metals had a median error of 47% (0.09 eV; always guessing the measured median gives 34%), too strong in 6 of 14, with the right sign in 10 of 11 changes over 0.1 eV. Lone atoms' binding, nearly all on metals, had a median error of 26% (0.53 eV; always guessing the measured median gives 15%), too strong in 21 of 26, with the right sign in 48 of 62 changes over 0.1 eV. Whether the flat cluster of six is the lower gave the observed wetting in 50 of 59 pairs, and wrongly said 'wets' in 9 and 'does not wet' in 0, while guessing that metals alone are wetted gets 50. No nitride, silica or passivated face was among these. A search of twice the effort from another seed, on 25 random pairs of this sort, ended over 0.1 eV lower for 8 of 129 structures and as much higher for 1 (by at most 1.2 eV, or 11% of that one's binding against free atoms). It found 6 forms that the first hadn't, and missed 3. With a denser mesh (and a metal one layer thicker) or a wider sheet, the binding per atom of 12 clusters of four against free atoms moved by at most 0.09 eV (2%). Heaped less flat moved by at most 0.11 eV (10% of its mean size), but for one case whose new search missed the lowest heap, by 2.0 eV.", "doubts": ["Some of these results are doubtful; see the notes after them."], "energies_eV": {"binding per atom, against lone adatoms": {"PBEsol": -0.02, "RPBE": -0.02}, "binding of the last atom, against a lone adatom": {"PBEsol": -0.04, "RPBE": -0.05}, "energy per atom over the bulk metal": {"PBEsol": -0.43, "RPBE": -0.28}, "binding per atom, against free atoms": {"PBEsol": 2.15, "RPBE": 1.61}}, "agreement_on_the_sign": {"binding per atom, against lone adatoms": "too close to tell, as a value is within 0.04 eV of zero"}, "changes_of_form": ["In r²SCAN+rVV10 the flat cluster fell apart."], "forms_not_found": {"heaped": "Of the heaped structures that PBEsol followed, 3 became flat."}, "structures_in_PBEsol": {"surface_cell_ang": [[11.6, 0.0], [5.8, 10.05]], "flat": {"shape": "a line", "raised_atoms": 0, "distances_between_neighbours_ang": [3.58], "each_atom's_nearest_in_the_slab_ang": ["Ti 2.72, Ti 2.91, Ti 3.10", "Ti 2.65, Ti 3.02"], "heights_over_the_clean_slab's_highest_atom_but_H_ang": [2.25, 2.24], "largest_move_of_a_slab_atom_but_H_ang": 0.27, "atoms'_Hirshfeld_moments_muB": [0.0, 0.0], "moment_of_the_cell_muB": 14.1, "work_function_eV": 3.68, "binding_within_the_cluster_lifted_off_and_frozen_eV": 0.18, "binding_of_that_frozen_cluster_to_the_slab_eV": 4.12, "distance_to_its_periodic_image_ang": 8.4, "atoms_from_its_middle_ang": ["Mg -1.43 1.08 0.00", "Mg 1.43 -1.08 0.00"], "nearest_slab_atoms_ang": ["Ti 1.89 -1.78 -2.52", "Ti -2.50 0.75 -2.48", "Ti 0.41 0.70 -2.22", "Ti -1.02 3.21 -2.21", "Ti -1.00 -1.68 -2.10", "Ti 3.30 0.68 -2.17"]}}, "lone_adatom": {"binding_against_the_free_atom_eV": {"PBEsol": 2.17, "r²SCAN+rVV10": 2.14, "RPBE": 1.64}, "in_PBEsol": {"each_atom's_nearest_in_the_slab_ang": ["Ti 2.55"], "heights_over_the_clean_slab's_highest_atom_but_H_ang": [2.2], "largest_move_of_a_slab_atom_but_H_ang": 0.35, "atoms'_Hirshfeld_moments_muB": [0.0], "moment_of_the_cell_muB": 15.0, "work_function_eV": 3.97}}, "free_atom's_unpaired_electrons": {"PBEsol": 0.0, "r²SCAN+rVV10": 0.0, "RPBE": 0.0}, "bulk_metal_cohesive_energy_eV": {"PBEsol": 1.72, "r²SCAN+rVV10": 1.82, "RPBE": 1.33}, "clean_slab_in_PBEsol": {"work_function_eV": 4.47}, "notes_on_the_results": {"doubts": ["The program questioned the state or energy of the lone adatom in PBEsol (unconfirmed_state), the flat cluster in PBEsol (unconfirmed_state) and the clean slab in PBEsol (unconfirmed_state).", "The clean slab is magnetic in PBEsol, r²SCAN+rVV10 and RPBE, which may be an artefact, and the energies there include whatever of that magnetism the metal quenches."]}, "run_times": ["search for a cluster's structures on the learned potential PET-MAD-S v1.6.0, 2 runs (65 to 66 atoms): 88 to 572 s each on 8 vCPUs (AMD EPYC).", "search for a cluster's structures on the learned potential PET-OMat-S v1.0.0, 2 runs (65 to 66 atoms): 87 to 263 s each on 8 vCPUs (AMD EPYC).", "PBEsol points of a first look at a cluster (first steps chosen on PET-MAD-S v1.6.0, corrected to them), in the DFT code, 9 runs (65 to 66 atoms): 19 to 30 s each on one H100.", "PBEsol points of a first look at a cluster (first steps chosen on PET-OMat-S v1.0.0, corrected to them), in the DFT code, 7 runs (65 to 66 atoms): 18 to 32 s each on one H100.", "PBEsol points that relax a cluster (first steps chosen on PET-MAD-S v1.6.0, corrected to them), in the DFT code (66 atoms): 22 s on one H100.", "PBEsol points that relax a cluster, with the search for lower states (first steps chosen on PET-OMat-S v1.0.0, corrected to them), in the DFT code, 5 runs (65 to 66 atoms): 72 to 142 s each on one H100.", "PBEsol points that relax a cluster, with the search for lower states (first steps chosen on PET-MAD-S v1.6.0, corrected to them), in the DFT code, 2 runs (65 to 66 atoms): 63 to 120 s each on one H100.", "r²SCAN+rVV10 points that relax a cluster, with the search for lower states (first steps chosen on PET-OMat-S v1.0.0, corrected to them), in the DFT code (66 atoms): 62 s on one H100.", "RPBE points that relax a cluster, with the search for lower states (first steps chosen on PET-OMat-S v1.0.0, corrected to them), in the DFT code (66 atoms): 69 s on one H100.", "PBEsol single points of a cluster lifted off its slab, with the search for lower states, in the DFT code (2 atoms): 11 s on one H100.", "r²SCAN+rVV10 relaxation of a bulk metal in the DFT code, 2 runs (2 atoms): 12 to 15 s each on 8 vCPUs (AMD EPYC).", "r²SCAN+rVV10 relaxation of a clean slab (64 atoms): 1,666 s on 16 vCPUs (AMD EPYC).", "PBEsol relaxation of a bulk metal in the DFT code, 2 runs (2 atoms): 7 to 9 s each on 8 vCPUs (AMD EPYC).", "PBEsol relaxation of a clean slab, 2 runs (64 atoms): 190 to 1,103 s each on 16 vCPUs (AMD EPYC).", "test of whether clusters break a slab's bonds, on the learned potential PET-MAD-S v1.6.0 (68 atoms): 86 s on 4 vCPUs (Intel Xeon).", "test of whether clusters break a slab's bonds, on the learned potential PET-OMat-S v1.0.0 (68 atoms): 56 s on 4 vCPUs (Intel Xeon).", "r²SCAN+rVV10 points that relax a cluster, with the search for lower states (first steps chosen on PET-MAD-S v1.6.0, corrected to them), in the DFT code (65 atoms): 43 s on one H100.", "RPBE relaxation of a bulk metal in the DFT code, 2 runs (2 atoms): 7 to 9 s each on 8 vCPUs (AMD EPYC).", "RPBE relaxation of a clean slab, 2 runs (64 atoms): 91 to 288 s each on 16 vCPUs (AMD EPYC).", "RPBE points that relax a cluster, with the search for lower states (first steps chosen on PET-MAD-S v1.6.0, corrected to them), in the DFT code (65 atoms): 34 s on one H100.", "PBEsol points that relax a cluster, with the search for lower states, in the DFT code (65 atoms): 79 s on one H100.", "r²SCAN+rVV10 points that relax a cluster, with the search for lower states, in the DFT code (65 atoms): 41 s on one H100.", "RPBE points that relax a cluster, with the search for lower states, in the DFT code (65 atoms): 27 s on one H100.", "PBEsol single point of a clean slab, with the search for lower states, in the DFT code (64 atoms): 1,028 s on 16 vCPUs (AMD EPYC).", "PBEsol states of a free atom in the DFT code (1 atoms): 6 s on 8 vCPUs (AMD EPYC).", "r²SCAN+rVV10 single point of a clean slab, with the search for lower states, in the DFT code (64 atoms): 422 s on 16 vCPUs (AMD EPYC).", "r²SCAN+rVV10 states of a free atom in the DFT code (1 atoms): 36 s on 8 vCPUs (AMD EPYC).", "RPBE single point of a clean slab, with the search for lower states, in the DFT code (64 atoms): 314 s on 16 vCPUs (AMD EPYC).", "RPBE states of a free atom in the DFT code (1 atoms): 7 s on 8 vCPUs (AMD EPYC)."]}